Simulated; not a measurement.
{"material": "P2₁2₁2₁ BaSiO₃(001) on P6₃/mmc MoS₂(0001)", "family": "junctions of semiconductors and insulators", "design": {"substrate": "MoS2", "film": "BaSiO3", "fit": 1}, "method": "One abrupt interface between two stoichiometric slabs in vacuum, at 0 K, with the film strained to the substrate. Indices are on the axes of each space group's standard setting. Each crystal was relaxed beforehand in r²SCAN+rVV10 in VASP. The learned potential PET-MAD ranked its faces and endings, and with D3 chose the arrangement, and but for magnetic metals and some other magnets set the film's thinning and inner displacements and each slab's far face, which DFT holds as they are. r²SCAN+rVV10 in our DFT code (PAW, 480 eV, dipole correction) relaxed up to 6 Å on each side of the interface, and the same atoms of each slab alone, for up to three pairs of endings. The values are those of the pair with the highest work of separation less the cost of its two cuts, which is the potential's less what the bare slabs gain in DFT. Band edges are those of the unstrained bulk crystals in HSE06, plus any spin–orbit shift from r²SCAN in VASP, lined up by the atoms' potentials in each slab's middle, and followed to the interface along any field there.", "check_against_measurements": {"summary": "The valence offsets were compared with published measurements on 103 pairs, whatever face was measured, and the conduction offsets on 40, many of them derived from measured gaps. They were 0.91 and 0.93 eV off (root mean square). Half of the valence offsets were within 0.38 eV, but 19 missed by over 1 eV, and the worst by 3.9 eV. Sorted afterwards, those with a face that is said to be made neutral by a partly filled plane, or with a warning of a field, did no better than predicting no change, and those with a gap of over 6 eV were about 1.2 eV off. The work and the dipole are unchecked. About a fifth of the library was added after this comparison: most of its magnets, ordered alloys and semimetals, every crystal of over 24 atoms, and those with Pr, Nd or a noble gas.", "properties": {"valence offset": {"bar": "missed, with a mean error in a change of 0.92 eV, against a bar of 0.35 and 1.76 for predicting no change", "least_change_taken_as_resolved": "0.95 eV"}, "conduction offset": {"bar": "missed, with a mean error in a change of 0.70 eV, against a bar of 0.35 and 1.42 for predicting no change", "least_change_taken_as_resolved": "0.95 eV"}}}, "warnings": ["Nothing tests how far the two crystals would react in time, or whether this interface could be grown. Other faces, endings or oxygen contents can give very different values."], "substrate": {"formula": "MoS2", "space_group": "P6_3/mmc", "lattice_lengths_A": [3.175, 3.175, 12.402], "face": "(0001)", "cells_in_the_ending": 1, "outer_planes_before_relaxing": "S, Mo at 1.6 Å", "on_the_relaxed_bare_face": "each element's outermost atom lies at a depth of 0.0 Å for S and 1.6 Å for Mo", "hse06_gap_eV": 1.45, "r2scan_rvv10_gap_without_spin_orbit_coupling_eV": 1.01, "spin_orbit_coupling_included": true, "bare_ionisation_energy_eV": 5.73, "bare_electron_affinity_eV": 4.29}, "film": {"formula": "BaSiO3", "space_group": "P2_12_12_1", "lattice_lengths_A": [4.569, 5.577, 12.419], "face": "(001)", "cells_in_the_ending": 1, "outer_planes_before_relaxing": "O, Ba at 0.3 Å, SiO at 1.0 Å, O at 1.5 Å", "on_the_relaxed_bare_face": "each element's outermost atom lies at a depth of 0.0 Å for O, 0.3 Å for Ba and 1.1 Å for Si", "note": "The lattice lengths are the unstrained crystal's, and the bare levels the strained film's.", "hse06_gap_eV": 6.46, "r2scan_rvv10_gap_without_spin_orbit_coupling_eV": 5.34, "spin_orbit_coupling_included": true, "bare_ionisation_energy_eV": 6.46, "bare_electron_affinity_eV": -0.0}, "fit": "2 cells of BaSiO₃(001) on 6 of MoS₂(0001), with [010] along [1-100], in 52.4 Å² and 132 atoms; the film is strained by +4.2% and −1.4% in the plane and −0.8% along its normal", "values": {"valence_offset_eV": -1.2, "conduction_offset_eV": 3.81, "work_of_separation_J_per_m2": 0.34, "shortest_distance_across_A": 2.98, "interface_dipole_eV": -0.48, "alignment": "straddling (type I), with the lower conduction edge in MoS₂ and the higher valence edge in MoS₂"}, "standard_errors": {}, "definitions": {"valence_offset_eV": "The film's valence edge less the substrate's.", "conduction_offset_eV": "The film's conduction edge less the substrate's.", "work_of_separation_J_per_m2": "The energy to part the interface into two relaxed slabs, with the film still strained.", "shortest_distance_across_A": "The shortest distance between an atom of the substrate and one of the film.", "interface_dipole_eV": "How far joining raises the film's levels against the substrate's, from where a common vacuum level puts them."}, "search": ["the learned potential PET-MAD, with D3's dispersion, relaxed 32 placings, and has a work of separation of 0.45 J/m² for this one", "MoS₂ ends, before relaxing and in one cell of its face, in S, Mo at 1.6 Å", "BaSiO₃ ends, before relaxing and in one cell of its face, in O, Ba at 0.3 Å, SiO at 1.0 Å, O at 1.5 Å", "BaSiO₃ is chiral, and the search may have laid it in either hand"], "other_endings": [], "bonding": "shortest distance across 2.98 Å (O–S, the film's atom first); contacts within 1.17 times their covalent radii and 0.7 Å of both atoms' shortest: Ba–S 7.6 per nm² at 3.28–3.69 Å", "structure": {"cell_A": [[0.0, 5.499, 0.0], [-9.524, 0.0, 0.0], [0.0, 0.0, 53.76]], "symbols": "S Mo S S Mo S S Mo S S Mo S S Mo S S Mo S S Mo S S Mo S S Mo S S Mo S S Mo S S Mo S S Mo S S Mo S S Mo S S Mo S S Mo S S Mo S S Mo S S Mo S S Mo S S Mo S S Mo S S Mo S O Ba O Si O O Si O Ba O O Ba O Si O O Si O Ba O O Ba O Si O O Si O Ba O O Ba O Si O O Si O Ba O O Ba O Si O O Si O Ba O O Ba O Si O O Si O Ba O", "substrate_atoms": 72, "positions_from_the_learned_potential_A": [[-4.76, 0.92, 6.51], [-6.35, 1.83, 8.06], [-4.76, 0.92, 9.62], [-6.35, 1.83, 12.67], [-4.76, 0.92, 14.22], [-6.35, 1.83, 15.78], [-4.76, 0.92, 18.87], [-6.35, 1.83, 20.43], [-4.76, 0.92, 21.98], [-6.34, 1.83, 25.0], [-4.76, 0.9, 26.55], [-6.34, 1.82, 28.1], [-6.35, 3.67, 6.51], [-7.94, 4.58, 8.06], [-6.35, 3.67, 9.62], [-7.94, 4.58, 12.67], [-6.35, 3.67, 14.22], [-7.94, 4.58, 15.78], [-6.35, 3.67, 18.87], [-7.94, 4.58, 20.43], [-6.35, 3.67, 21.98], [-7.93, 4.57, 25.01], [-6.33, 3.66, 26.57], [-7.92, 4.58, 28.12], [-1.59, 0.92, 6.51], [-3.18, 1.83, 8.06], [-1.59, 0.92, 9.62], [-3.17, 1.83, 12.67], [-1.59, 0.92, 14.22], [-3.17, 1.83, 15.78], [-1.59, 0.92, 18.87], [-3.17, 1.83, 20.43], [-1.59, 0.92, 21.98], [-3.16, 1.84, 25.01], [-1.57, 0.9, 26.55], [-3.16, 1.85, 28.08], [-3.18, 3.67, 6.51], [-4.76, 4.58, 8.06], [-3.18, 3.67, 9.62], [-4.76, 4.58, 12.67], [-3.17, 3.67, 14.22], [-4.76, 4.58, 15.78], [-3.17, 3.67, 18.87], [-4.76, 4.58, 20.43], [-3.17, 3.67, 21.98], [-4.75, 4.58, 25.0], [-3.17, 3.68, 26.55], [-4.75, 4.58, 28.12], [-7.94, 0.92, 6.51], [-0.0, 1.83, 8.06], [-7.94, 0.92, 9.62], [-0.0, 1.83, 12.67], [-7.94, 0.92, 14.22], [-0.0, 1.83, 15.78], [-7.94, 0.92, 18.87], [-0.0, 1.83, 20.43], [-7.94, 0.92, 21.98], [-9.51, 1.83, 25.0], [-7.93, 0.91, 26.55], [-9.51, 1.82, 28.1], [-0.0, 3.67, 6.51], [-1.59, 4.58, 8.06], [-0.0, 3.67, 9.62], [-1.59, 4.58, 12.67], [-0.0, 3.67, 14.22], [-1.59, 4.58, 15.78], [-0.0, 3.67, 18.87], [-1.59, 4.58, 20.43], [-0.0, 3.67, 21.98], [-1.58, 4.58, 25.0], [-9.52, 3.66, 26.57], [-1.58, 4.58, 28.12], [-7.75, 4.37, 47.25], [-5.47, 0.38, 46.94], [-7.74, 1.68, 46.46], [-8.05, 3.23, 46.19], [-4.94, 3.27, 45.8], [-7.32, 3.61, 44.71], [-5.69, 3.74, 44.39], [-5.4, 5.32, 44.22], [-7.85, 1.06, 43.56], [-5.34, 2.76, 43.18], [-7.71, 5.48, 41.18], [-5.27, 3.82, 40.83], [-7.72, 2.57, 40.27], [-7.42, 1.02, 40.0], [-5.79, 0.92, 39.61], [-8.17, 0.56, 38.58], [-5.04, 0.46, 38.19], [-5.33, 4.41, 37.93], [-7.65, 3.16, 37.36], [-5.33, 1.5, 37.01], [-7.72, 4.21, 35.02], [-5.48, 0.44, 34.61], [-7.79, 1.66, 33.99], [-8.07, 3.23, 33.8], [-4.95, 3.37, 33.49], [-7.32, 3.69, 32.39], [-5.67, 3.76, 32.01], [-5.39, 5.32, 31.79], [-7.87, 1.09, 31.2], [-5.32, 2.66, 30.93], [-2.99, 4.37, 47.25], [-0.7, 0.38, 46.94], [-2.98, 1.68, 46.46], [-3.29, 3.23, 46.19], [-0.17, 3.27, 45.8], [-2.56, 3.61, 44.71], [-0.92, 3.74, 44.39], [-0.63, 5.32, 44.22], [-3.09, 1.06, 43.56], [-0.58, 2.76, 43.18], [-2.95, 5.48, 41.18], [-0.51, 3.82, 40.83], [-2.96, 2.57, 40.27], [-2.66, 1.02, 40.0], [-1.03, 0.92, 39.61], [-3.41, 0.56, 38.58], [-0.28, 0.46, 38.19], [-0.57, 4.41, 37.93], [-2.89, 3.16, 37.36], [-0.57, 1.5, 37.01], [-2.99, 4.24, 35.04], [-0.71, 0.44, 34.61], [-3.01, 1.69, 34.03], [-3.32, 3.25, 33.83], [-0.18, 3.37, 33.49], [-2.56, 3.74, 32.42], [-0.92, 3.76, 32.02], [-0.59, 5.31, 31.77], [-3.09, 1.07, 31.24], [-0.64, 2.63, 30.96]], "relaxed_positions_A": [[-4.76, 0.92, 6.51], [-6.35, 1.83, 8.06], [-4.76, 0.92, 9.62], [-6.35, 1.83, 12.67], [-4.76, 0.92, 14.22], [-6.35, 1.83, 15.78], [-4.76, 0.92, 18.87], [-6.35, 1.83, 20.43], [-4.76, 0.92, 21.98], [-6.34, 1.82, 25.07], [-4.76, 0.89, 26.63], [-6.35, 1.8, 28.18], [-6.35, 3.67, 6.51], [-7.94, 4.58, 8.06], [-6.35, 3.67, 9.62], [-7.94, 4.58, 12.67], [-6.35, 3.67, 14.22], [-7.94, 4.58, 15.78], [-6.35, 3.67, 18.87], [-7.94, 4.58, 20.43], [-6.35, 3.67, 21.98], [-7.93, 4.55, 25.09], [-6.34, 3.64, 26.64], [-7.93, 4.56, 28.2], [-1.59, 0.92, 6.51], [-3.18, 1.83, 8.06], [-1.59, 0.92, 9.62], [-3.17, 1.83, 12.67], [-1.59, 0.92, 14.22], [-3.17, 1.83, 15.78], [-1.59, 0.92, 18.87], [-3.17, 1.83, 20.43], [-1.59, 0.92, 21.98], [-3.17, 1.82, 25.08], [-1.57, 0.89, 26.63], [-3.17, 1.82, 28.16], [-3.18, 3.67, 6.51], [-4.76, 4.58, 8.06], [-3.18, 3.67, 9.62], [-4.76, 4.58, 12.67], [-3.17, 3.67, 14.22], [-4.76, 4.58, 15.78], [-3.17, 3.67, 18.87], [-4.76, 4.58, 20.43], [-3.17, 3.67, 21.98], [-4.76, 4.56, 25.08], [-3.17, 3.66, 26.63], [-4.75, 4.56, 28.2], [-7.94, 0.92, 6.51], [-0.0, 1.83, 8.06], [-7.94, 0.92, 9.62], [0.0, 1.83, 12.67], [-7.94, 0.92, 14.22], [0.0, 1.83, 15.78], [-7.94, 0.92, 18.87], [0.0, 1.83, 20.43], [-7.94, 0.92, 21.98], [-9.52, 1.81, 25.07], [-7.93, 0.89, 26.62], [-9.51, 1.8, 28.18], [-0.0, 3.67, 6.51], [-1.59, 4.58, 8.06], [-0.0, 3.67, 9.62], [-1.59, 4.58, 12.67], [0.0, 3.67, 14.22], [-1.59, 4.58, 15.78], [0.0, 3.67, 18.87], [-1.59, 4.58, 20.43], [0.0, 3.67, 21.98], [-1.58, 4.56, 25.08], [-9.52, 3.64, 26.64], [-1.58, 4.56, 28.2], [-7.74, 4.42, 47.28], [-5.45, 0.43, 46.97], [-7.73, 1.73, 46.48], [-8.03, 3.28, 46.22], [-4.92, 3.31, 45.83], [-7.31, 3.65, 44.74], [-5.67, 3.79, 44.41], [-5.38, 5.36, 44.24], [-7.84, 1.1, 43.58], [-5.33, 2.81, 43.2], [-7.7, 5.52, 41.2], [-5.26, 3.87, 40.85], [-7.7, 2.61, 40.29], [-7.41, 1.06, 40.02], [-5.78, 0.96, 39.63], [-8.16, 0.61, 38.6], [-5.02, 0.51, 38.21], [-5.32, 4.45, 37.95], [-7.64, 3.2, 37.38], [-5.32, 1.54, 37.03], [-7.74, 4.25, 35.02], [-5.48, 0.44, 34.68], [-7.79, 1.67, 34.03], [-8.08, 3.24, 33.83], [-4.96, 3.37, 33.51], [-7.34, 3.69, 32.4], [-5.68, 3.77, 32.03], [-5.41, 5.34, 31.82], [-7.86, 1.08, 31.28], [-5.34, 2.68, 30.94], [-2.97, 4.42, 47.28], [-0.69, 0.43, 46.97], [-2.97, 1.73, 46.48], [-3.27, 3.28, 46.22], [-0.16, 3.31, 45.83], [-2.54, 3.65, 44.74], [-0.91, 3.79, 44.41], [-0.62, 5.36, 44.24], [-3.07, 1.1, 43.58], [-0.57, 2.81, 43.2], [-2.93, 5.52, 41.2], [-0.5, 3.87, 40.85], [-2.94, 2.61, 40.29], [-2.64, 1.06, 40.02], [-1.02, 0.96, 39.63], [-3.4, 0.61, 38.6], [-0.26, 0.51, 38.21], [-0.56, 4.45, 37.95], [-2.88, 3.2, 37.38], [-0.55, 1.54, 37.03], [-3.01, 4.28, 35.05], [-0.7, 0.43, 34.68], [-3.02, 1.7, 34.06], [-3.33, 3.27, 33.85], [-0.19, 3.37, 33.5], [-2.58, 3.75, 32.44], [-0.93, 3.77, 32.04], [-0.61, 5.33, 31.8], [-3.08, 1.07, 31.36], [-0.66, 2.65, 30.96]], "largest_force_eV_per_A": 0.071}, "run_times": ["structure search with the learned potential PET-MAD and D3 (132 atoms): 204 s on 16 vCPUs (AMD EPYC).", "r²SCAN+rVV10 potentials and edges of a bulk crystal in our DFT code, 2 runs (6 to 20 atoms): 5 to 14 s each on 16 vCPUs (AMD EPYC, Intel Xeon).", "HSE06 band edges of a bulk crystal in our DFT code, 2 runs (6 to 20 atoms): 6 to 12 s each on 16 vCPUs (AMD EPYC).", "r²SCAN+rVV10 relaxation of a slab in our DFT code, 3 runs (60 to 132 atoms): 20 to 683 s each on 16 vCPUs (AMD EPYC).", "r²SCAN+rVV10 single point of a slab in our DFT code, 3 runs (60 to 132 atoms): 16 to 101 s each on 16 vCPUs (AMD EPYC)."]}